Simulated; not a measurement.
{"formula": "RbCmCl4", "space_group": "P-1", "property": "orbital make-up of the electronic states", "method": {"name": "r²SCAN+rVV10, with Löwdin's projections of the states", "program": "our DFT code", "known_error": "In our tests on 61 crystals, our DFT code and VASP agreed within 0.05 eV on a centre and 1 point on a share nine times in ten, but another choice of orbitals often changes a share by 10 to 60% of itself, and typically moves a centre by 0.1 eV, or by 0.3 for an early metal's d and 0.7 for a metal's p."}, "notes": ["Our DFT code projects the states on free atoms' orbitals, made orthogonal by Löwdin's method, and our own script averages over energy, so counts and shares are approximate.", "A shell's centre is the mean energy of the middle 80% of its filled states, over all its element's atoms, and its marks are the means around their 10% and 90% points. Its count includes its share of the bonds, so a formally empty shell has one too.", "Energies are from the valence-band top, and states are counted down to −12 eV, or −17 for Rb 4p, Cm 6d and Cl 3p. A shell may have gaps between its marks, so its centre is a mean and needn't be a level. Weight in a distant band can pull a mark far out, and the centre too.", "In reality the 5f states of Cm are much changed by spin–orbit coupling and by correlation, which are left out, so their figures are only a rough guide.", "The shares of the highest filled and the lowest empty state are means over any states that are degenerate with them. Those within 0.3 eV can differ, since a flatter band nearby can outweigh that state.", "The rest of the states lies in shells that aren't named, such as most elements' outer s, or in no orbital, as between the atoms. Most metals' empty p shells aren't projected on, so their neighbours' counts and shares take in part of that weight.", "The d shell of Cm is wide enough to take in part of the neighbours' states, so its weight in the filled states can be too high.", "These states are calculated without spin–orbit coupling, which would split Rb 4p.", "The remaining notes are on the crystal's structure and ground state.", "Rough estimates, from structures that learned potentials relaxed, put some other structures of this formula higher, and DFT didn't calculate them.", "Nearly all the compounds of Cm from which the hull is built are copies of like elements' compounds, so a missing competing phase is likelier than usual.", "The gap of a halide in r²SCAN+rVV10 is typically 25 to 35% too narrow, by our tests.", "With spin–orbit coupling a gap in r²SCAN+rVV10 is usually too narrow, so it needn't be nearer the real one than the gap without.", "r²SCAN+rVV10 can choose the wrong magnetic order, or give one to a crystal that really has none."], "structure": {"cell": {"a": 6.454, "b": 6.811, "c": 8.01, "alpha": 90, "beta": 93.73, "gamma": 98.89}, "sites": [["Rb", "2i", 0.2268, 0.2791, 0.0426], ["Cm", "2i", 0.1987, 0.7931, 0.4432], ["Cl", "2i", 0.0916, -0.0007, 0.7159], ["Cl", "2i", 0.1096, 0.5094, 0.6919], ["Cl", "2i", 0.3275, 0.764, 0.1325], ["Cl", "2i", 0.4076, 0.2047, 0.4172]], "relaxed_in": "r²SCAN+rVV10", "starting_structure": "a guess, made by putting other elements into another crystal's structure, with its cell estimated from like compounds, by learned potentials and a fit to DFT's volumes"}, "values": {"filled_shells": {"Rb 4p": {"electrons_per_atom": 6.0, "centre_eV": -8.47, "lower_mark_eV": -8.5, "upper_mark_eV": -8.4}, "Cm 6d": {"electrons_per_atom": 1.7, "centre_eV": null, "lower_mark_eV": null, "upper_mark_eV": -0.9}, "Cm 5f": {"electrons_per_atom": 7.1, "centre_eV": -1.13, "lower_mark_eV": -1.9, "upper_mark_eV": -0.3}, "Cl 3p": {"electrons_per_atom": 5.5, "centre_eV": -1.32, "lower_mark_eV": -2.6, "upper_mark_eV": -0.3}}, "shares_within_0.3_eV_of_the_valence_band_top_percent": {"Cl 3p": 77, "Cm 5f": 21, "Cm 6d": 1, "the rest": 1}, "shares_within_0.3_eV_of_the_conduction_band_bottom_percent": {"Cm 5f": 96, "Cl 3p": 2, "Cm 6d": 1, "the rest": 1}, "shares_of_the_highest_filled_state_percent": {"Cl 3p": 74, "Cm 5f": 24, "Cm 6d": 1, "the rest": 1}, "shares_of_the_lowest_empty_state_percent": {"Cm 5f": 94, "Cm 6d": 4, "Cl 3p": 1, "the rest": 2}}, "ground_state": {"method": "r²SCAN+rVV10", "program": "our DFT code", "energy_above_hull_meV_per_atom": 22, "magnetic_order": "antiferromagnetic"}, "notes_on_the_results": {"notes": ["Part of Cm 6d lies far down, among the s bands, which pull its lower mark down to −13.6 eV, and can pull its centre too, which comes out at −4.04 eV, so neither is given as a value.", "The highest energy at which Rb 4p holds most of the states is −8.36 eV, and the next band begins 5.10 eV above that."]}, "run_times": {"this_property": ["Our DFT code, r²SCAN+rVV10 single point with density of states (12 atoms, 4×4×4 k-mesh, 567-point k-mesh for the density of states, spin-polarised): 4.9 min on 16 vCPUs (AMD EPYC)."]}}